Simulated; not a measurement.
{"formula": "EuTiSiO5", "space_group": "C2/c", "property": "magnetic ground state among collinear orders", "method": {"name": "r²SCAN", "program": "dft", "known_error": "On compounds whose moments are Eu's in our tests, it told rightly whether a magnet has a net moment or is an antiferromagnet in 40 of 65, gave a net moment to 25 of the 51 antiferromagnets, and gave moments to all 6 that have no magnetic order. Its competing phases and elements may have used any of our builds. Put on one zero, their energies agreed within 0.13 meV per atom in nine of ten, but about one magnetic run in fifty ended in another state."}, "notes": ["The moments are spins alone, and a site's is that within a sphere whose radius is about 0.4 of its atom's shortest bond.", "r²SCAN can make the volume of a compound of divalent Eu 5% too small.", "r²SCAN puts europium's filled 4f states too high, so the real gap may be much wider than r²SCAN's."], "caution": "Some of these results are doubtful; see the notes after them.", "structure": {"cell": {"a": 6.658, "b": 8.908, "c": 7.076, "beta": 113.39}, "sites": [["Eu", "4e", 0, 0.332, 0.25], ["Ti", "4a", 0, 0, 0], ["Si", "4e", 0, 0.6832, 0.25], ["O", "4e", 0, 0.0669, 0.25], ["O", "8f", 0.0982, 0.2122, 0.6159], ["O", "8f", 0.1846, 0.4289, 0.9095]], "relaxed_in": "r²SCAN", "starting_structure": "a guess, made by putting other elements into another crystal's structure, and relaxing or resizing it with learned potentials"}, "values": {"magnetic_order": "ferromagnetic", "kind_of_order_is_decided_in_this_method": true, "net_moment_μB_per_formula_unit": 7.0, "magnetisation_T": 0.85, "site_moments_μB": {"Eu": 6.5, "Ti": 0.2}, "list_of_orders": [{"order": "parallel spins", "energy_meV_per_magnetic_atom": 0}, {"order": "spins opposed in half of the Eu–Eu pairs at 4.05 Å, all at 4.63 Å and half at 5.56 Å", "energy_meV_per_magnetic_atom": 6.6}, {"order": "spins opposed in all of the Eu–Eu pairs at 4.05 Å, none at 4.63 Å and all at 5.56 Å", "energy_meV_per_magnetic_atom": 9.3}, {"order": "spins opposed in half of the Eu–Eu pairs at 4.05 Å, half at 4.63 Å and none at 5.56 Å", "energy_meV_per_magnetic_atom": 11.4}]}, "ground_state": {"method": "r²SCAN", "program": "dft", "energy_above_hull_meV_per_atom": 0}, "notes_on_the_results": {"notes": ["By their coarse meshes of k-points, the list's energies can be several meV off.", "This is the lowest state found from ten collinear starts. The list's distances and energies, per Eu, are from rougher runs with fewer k-points, on the structure relaxed from parallel spins. With the full k-points, and relaxed only where that promised a gain, the best other state lies 6.6 meV per Eu higher. The list leaves out further states, from +13.1 up."]}}